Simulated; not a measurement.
{"reaction": "Pt(PF3)3 + N2O → PtO(PF3)3 + N2", "what": "Oxidation in the gas: N2O gives its O to the metal.", "about": "One reaction of two uncharged molecules in the gas. The first is a precursor for atomic layer or chemical vapour deposition, a fragment of one or the product of its earlier exchanges, and the other a co-reactant, etchant, by-product or radical that it may meet. Such reactions run where doses overlap, and are only analogues of those on a surface. The reaction was listed by rule, so the same pair may react faster in another way, and its molecules may never have been made. Each is taken as a monomer, though some, such as BH3 and many of Al's, dimerise. Formulas show which atoms are joined, and no multiple bonds.", "method": {"program": "PySCF 2.15.1, in Gaussian basis sets with density fitting. Elements beyond Kr have scalar-relativistic core potentials, and lighter ones no relativity.", "search": "The learned potential OrbMol-v2 searched each molecule's shapes, conformers and spins. It sought the path from random guesses with the bonds half made, and by drawing the free molecules together, and followed each saddle down on both sides. Isomers of one complex are taken to interconvert freely.", "structures": "The lowest few forms of each molecule and the lowest path's saddles were relaxed in ωB97X-D3(BJ), in def2-TZVP with def2-SVP on C and H. So were that path's intermediates, and the reactants' complex and the deepest one where the potential binds them by over 34 kJ/mol, in one whole spin. That functional also gave the harmonic vibrations (by finite differences), the dipoles, the Mayer bond orders and the Hirshfeld charges, whose free atoms are spherical, spin-restricted Hartree–Fock ones.", "energies": "Single points on those structures in def2-TZVPD, with no counterpoise correction. ωB97M-V is the main method, and each molecule has the spin that is lowest in it. Open shells are unrestricted, and so is a singlet saddle, pair's complex or molecule with a partly filled d shell, where ωB97X-D3(BJ) finds that lower. Those states were tested for stability only in that functional, from which the others start. The d⁰ molecules of Cr, Ru and Os were tested too, unless a doubt says otherwise, but are taken as open shells only where all four functionals prefer that by 8 kJ/mol or more, since exact exchange favours it. Other singlet molecules are restricted and untested. r²SCAN has no exact exchange, and usually puts barriers too low. Spin–orbit coupling is left out, but for the levels of free O, OH and halogen atoms, which are from separate first-order PBE0 runs in our DFT code.", "thermal_terms": "Ideal gases at 1 bar, of rigid rotors with unscaled harmonic vibrations, each in one conformer. The entropy of modes under about 100 cm⁻¹ is damped by Grimme's formula. All the methods share these terms.", "rates": "Transition-state theory from the free reactants over each saddle, with Eckart's tunnelling. That is in series with their meeting, as hard spheres 5 Å across, and with the products' parting, by detailed balance with such a meeting (or for a single product, with its falling apart at kT/h). They're forward rates, in the limit of high pressure, with any complex in a steady state. An error of 10 kJ/mol changes one eightfold at 300 °C. The shared entropies' error can be tenfold too, and isn't in the spread."}, "known_errors": ["Against measurements on small molecules, ωB97M-V missed three of our five marks. Its reaction enthalpies are off by 7 kJ/mol on average (8%) in 27 cases with no transition metal, which passed, and by 20 (24%) in 14 with one, which missed. Its 16 rates of abstraction are off threefold on average, which passed. Its 12 other rates are off twentyfold, and their changes between like cases by 106%, which missed. The worst are its only two of transition metals: Ti(NMe2)4 with NH3 is ten million times too slow, for no known reason, and Fe(CO)4 with H2, which changes spin, 20,000 times too fast. Its 20 activation energies are off by 7 kJ/mol (42%), which missed. In that order CCSD(T), which lacks that Ti case, is off by 6%, 16%, elevenfold, eightfold and 21%. Four more cases have no calculated rate. Nearly all the rates are of silanes and germanes, and none is of Mo, W, Ru, Rh or Ir, nor of an exchange between centres, a silylation, an addition to an oxo or a transfer of O.", "In 47 random cases with a rate, most of them small, a separate search from other random starts gave one over ten times higher in 1 (2%), by 300,000 times, and over ten times lower in 2.", "DFT refines only the potential's lowest saddle for a stage, unless that fails. "], "caution": "Some of these results are doubtful; see the notes after them.", "molecules": {"Pt(PF3)3": {"spin": "singlet", "charges_e": ["Pt -0.03"], "dipole_D": 0.01, "symmetry_number": 6}, "N2O": {"spin": "singlet", "reacting_bonds": ["N–O 1.18 Å, order 1.74"], "charges_e": ["N +0.22"], "dipole_D": 0.16, "symmetry_number": 1}, "PtO(PF3)3": {"spin": "triplet", "reacting_bonds": ["Pt–O 1.95 Å, order 0.98"], "charges_e": ["Pt +0.12"], "dipole_D": 2.17, "symmetry_number": 1}, "N2": {"spin": "singlet", "dipole_D": 0.0, "symmetry_number": 2}}, "reaction_enthalpy_at_298_K_kJ_mol": {"ωB97M-V": 70.6, "PW6B95-D3(BJ)": 89.3, "PBE0-D3(BJ)": 98.8, "r²SCAN-D4": 78.4, "range": "28.2 kJ/mol, 33% of their mean size", "signs": "agree"}, "of_which_zero_point_kJ_mol": -10.1, "reaction_entropy_at_298_K_J_mol_K": 23.3, "ωB97M-V_reaction_free_energy_at_1_bar_kJ_mol": {"100 °C": 62.0, "200 °C": 59.7, "300 °C": 57.4, "400 °C": 54.9}, "paths": [{"whole_spin": "singlet", "tries": 520, "path": "None was found, which doesn't show that the reaction is slow."}, {"whole_spin": "triplet", "tries": 728, "path": "The lowest that one search found. A lower one may exist.", "another_search": "Those tries were in two searches, and the other's path is 0.0 powers of ten slower at 300 °C in ωB97M-V.", "stages": [{"saddle_between": "the reactants' complex and an intermediate with both the old and the new bonds, by descents on the potential, whose saddle is like this one", "imaginary_mode_cm-1": "680i", "enthalpy_over_the_free_reactants_at_298_K_kJ_mol": {"ωB97M-V": 279.3, "PW6B95-D3(BJ)": 267.8, "PBE0-D3(BJ)": 257.0, "r²SCAN-D4": 232.0, "range": "47.3 kJ/mol, 18% of their mean size", "signs": "agree"}, "of_which_zero_point_kJ_mol": -3.2, "entropy_at_298_K_J_mol_K": -126.0, "parting": ["N–O 1.23 Å, order 1.41"], "forming": ["Pt–O 2.57 Å, order 0.16"], "other_bonds_between_the_two": ["Pt–N 3.37 Å, order 0.13"], "charge_on_the_first_reactants_atoms_e": 0.18, "spin_on_them": 1.59, "structure_Å": "Pt 0.00 0.00 0.00; F -1.97 1.99 1.70; P -1.92 0.63 0.94; F -3.20 0.74 0.06; F -2.51 -0.25 2.09; F 2.73 1.01 1.44; P 1.32 0.41 1.69; F 1.76 -0.80 2.57; F 0.82 1.36 2.81; F 2.41 -2.14 -0.46; P 1.37 -1.26 -1.22; F 0.77 -2.31 -2.19; F 2.35 -0.57 -2.20; N -1.42 2.67 -1.49; N -1.21 1.79 -2.16; O -0.78 0.66 -2.36"}, {"saddle_between": "an intermediate with both the old and the new bonds and the products' complex, by descents on the potential, whose saddle is like this one", "imaginary_mode_cm-1": "572i", "enthalpy_over_the_free_reactants_at_298_K_kJ_mol": {"ωB97M-V": 215.2, "PW6B95-D3(BJ)": 230.0, "PBE0-D3(BJ)": 226.3, "r²SCAN-D4": 200.5, "range": "29.5 kJ/mol, 14% of their mean size", "signs": "agree"}, "of_which_zero_point_kJ_mol": -8.3, "entropy_at_298_K_J_mol_K": -124.2, "parting": ["N–O 1.51 Å, order 0.76"], "forming": ["Pt–O 2.10 Å, order 0.55"], "charge_on_the_first_reactants_atoms_e": 0.36, "spin_on_them": 0.91, "structure_Å": "Pt 0.00 0.00 0.00; F -3.24 -0.27 0.72; P -2.22 0.17 -0.37; F -2.72 1.63 -0.60; F -2.85 -0.48 -1.62; F 2.20 2.11 1.27; P 1.45 0.78 1.57; F 2.67 -0.11 1.95; F 0.93 1.10 3.00; F -0.48 1.57 -2.78; P 0.63 1.10 -1.79; F 1.36 2.45 -1.59; F 1.61 0.46 -2.82; N -1.71 -2.70 0.22; N -0.95 -2.75 1.06; O 0.12 -1.70 1.22"}]}], "rates": {"whole_spin": "triplet", "caution": "The singlet path has no rate, and may lie lower, so the real rate may be far higher than the one given.", "°C": [100, 200, 300, 400], "log10_rate_constant_cm3_per_molecule_and_s": {"ωB97M-V": [-52.1, -43.7, -38.3, -34.5], "PW6B95-D3(BJ)": [-50.5, -42.5, -37.3, -33.6], "PBE0-D3(BJ)": [-48.9, -41.3, -36.3, -32.7], "r²SCAN-D4": [-45.4, -38.5, -34.0, -30.8], "range": [6.7, 5.2, 4.3, 3.7]}, "ωB97M-V_log10_chance_per_collision": [-42.6, -34.3, -28.9, -25.1], "ωB97M-V_limited_at_300_°C_by": "a saddle", "ωB97M-V_tunnelling_factor_at_the_highest_saddle": [1.4, 1.2, 1.1, 1.1]}, "doubts": ["The singlet path has no rate, and may lie lower, so the real rate may be far higher than the one given.", "An open 5d shell has strong spin–orbit coupling, which is left out, and can move these energies by tens of kJ/mol.", "N2O's saddles are easily missed. In 49 such reactions of carbonyls, half as many tries again raised three rates (6%) by two to six powers of ten, so a far faster path may exist.", "Some of these results are doubtful; see the notes after them."], "notes_on_the_results": {"caution": ["No singlet minimum was found for PtO(PF3)3. In ωB97X-D3(BJ) every such start rearranged, the best to a form at least 332 kJ/mol lower, in which a new P–O bond has formed. So the values below are for a high-lying triplet, and not for what the pair would really form."], "doubts": ["In ωB97X-D3(BJ) PtO(PF3)3 has a singlet form at least 332 kJ/mol lower, in which a new P–O bond has formed, so it may not last.", "The rate is the triplet path's, which the reactants in their lowest spins can reach only by a change of spin. That crossing wasn't calculated, and can make it far slower."]}, "run_times": ["search over shapes, conformers and spins, with the learned potential OrbMol-v2, 4 runs (2 to 14 atoms): 12 to 46 s each on 4 vCPUs (AMD EPYC, Intel Xeon).", "ωB97X-D3(BJ) relaxations and vibrations, and single points in four functionals, in PySCF, 2 runs (13 to 14 atoms): 1,289 to 6,525 s each on 32 vCPUs (AMD EPYC, Intel Xeon).", "ωB97X-D3(BJ) relaxations and vibrations, and single points in four functionals, in PySCF, 2 runs (2 to 3 atoms): 9 to 39 s each on 4 vCPUs (AMD EPYC).", "search for a reaction's path, with the learned potential OrbMol-v2, 6 runs (16 atoms): 434 to 1,251 s each on 16 vCPUs (AMD EPYC, Intel Xeon).", "ωB97X-D3(BJ) saddle search and vibrations, and single points in four functionals, in PySCF, 4 runs (16 atoms): 5,371 to 29,112 s each on 32 vCPUs (AMD EPYC, Intel Xeon)."]}